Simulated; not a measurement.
{"material": "I4/mmm SrGa₄(112) on P-3m1 HfS₂(0001)", "family": "metals on semiconductors and insulators", "design": {"substrate": "HfS2", "film": "SrGa4", "fit": 1}, "method": "One abrupt interface between two stoichiometric slabs in vacuum, at 0 K, with the film strained to the substrate. Indices are on the axes of each space group's standard setting. Each crystal was relaxed beforehand in r²SCAN+rVV10 in VASP. The learned potential PET-MAD ranked its faces and endings, and with D3 chose the arrangement, and but for magnetic metals and some other magnets set the film's thinning and inner displacements and each slab's far face, which DFT holds as they are. r²SCAN+rVV10 in our DFT code (PAW, 480 eV, dipole correction) relaxed up to 6 Å on each side of the interface, and the same atoms of each slab alone, for up to three pairs of endings. The values are those of the pair with the highest work of separation less the cost of its two cuts, which is the potential's less what the bare slabs gain in DFT. Band edges are those of the unstrained bulk crystals in HSE06, plus any spin–orbit shift from r²SCAN in VASP, lined up by the atoms' potentials in each slab's middle, and followed to the interface along any field there.", "check_against_measurements": {"summary": "The barriers were compared with published measurements on 249 pairs, whatever face was measured and with a pair's two barriers related by its measured gap, and were 0.45 eV off for electrons and 0.53 for holes (root mean square), with the largest misses on wide gaps. Their differences between two substrates under one metal beat predicting none, though for electrons only narrowly without the gaps of over 5 eV, but those between two metals on one substrate didn't: they were 0.44 eV off against 0.38, though 70% of those measured at 0.2 eV or more had the right sign. The works were compared with those of 62 pairs, mostly from liquid drops on ceramics or glass and then raised by 28% (the median by which the solid metals' calculated surface energies exceed their liquids' measured surface tensions), and were 0.76 J/m² too high on average, most of all on nitrides, SiC and diamond, and their differences were worse than predicting none (1.04 against 0.54 J/m²). The dipole is unchecked. Where two metals' barriers were calculated to differ by 0.65 eV or more, the measured difference was typically a third of that, so a ranking of metals is the calculation's, and may not hold in real contacts. The 25 electron barriers that were calculated at 0.6 eV or less, with 1.5 eV or more for holes, were 0.5 eV too low on average. About a fifth of the library was added after this comparison: most of its magnets, ordered alloys and semimetals, every crystal of over 24 atoms, and those with Pr, Nd or a noble gas. Eleven electron barriers with those metals, seven of them Cr's, were then 0.77 eV off, or 0.43 without Cr on BN, which was 2.2 eV too low. Three more were stopped unfinished.", "properties": {"electron barrier": {"bar": "missed, with an error in a change of substrate of 0.63 eV, against a bar of 0.40 and 1.31 for predicting no change", "least_change_taken_as_resolved": "0.65 eV"}, "hole barrier": {"bar": "missed, with an error in a change of substrate of 0.80 eV, against a bar of 0.40 and 1.71 for predicting no change", "least_change_taken_as_resolved": "0.8 eV"}}, "failed": {"a barrier's change between two metals on one substrate": "an error of 0.44 eV, against a bar of 0.40 and 0.38 for predicting no change", "work of separation": "an error in a change of 1.04 J/m², against a bar of 0.45 and 0.54 for predicting no change"}}, "known_limit": "Against measurements of liquid metals on crystals with a gap, this method's works of separation did worse than predicting no change. They are those of ideal, clean faces, and can be many times the measured ones, above all on diamond, SiC and nitrides.", "warnings": ["Nothing tests how far the two crystals would react in time, or whether this interface could be grown. Other faces, endings or oxygen contents can give very different values."], "caution": "Some of these results are doubtful; see the notes after them.", "substrate": {"formula": "HfS2", "space_group": "P-3m1", "lattice_lengths_A": [3.63, 3.63, 5.885], "face": "(0001)", "cells_in_the_ending": 1, "outer_planes_before_relaxing": "S, Hf at 1.4 Å, S at 2.9 Å", "on_the_relaxed_bare_face": "each element's outermost atom lies at a depth of 0.0 Å for S and 1.4 Å for Hf", "hse06_gap_eV": 1.85, "r2scan_rvv10_gap_without_spin_orbit_coupling_eV": 1.33, "spin_orbit_coupling_included": true, "bare_ionisation_energy_eV": 6.81, "bare_electron_affinity_eV": 4.96}, "film": {"formula": "SrGa4", "space_group": "I4/mmm", "lattice_lengths_A": [4.405, 4.405, 10.643], "face": "(112)", "cells_in_the_ending": 1, "outer_planes_before_relaxing": "Ga, SrGa₂ at 0.6 Å, Ga at 1.3 Å, Ga at 2.7 Å", "on_the_relaxed_bare_face": "each element's outermost atom lies at a depth of 0.0 Å for Ga and 0.4 Å for Sr", "note": "The lattice lengths are the unstrained crystal's, and the bare levels the strained film's.", "bare_work_function_eV": 3.85}, "fit": "3 cells of SrGa₄(112) on 10 of HfS₂(0001), with [1-10] along [1-100], in 114.1 Å² and 195 atoms; the film is strained by +0.9% and −1.9% in the plane and +0.7% along its normal", "values": {"electron_barrier_eV": 0.24, "hole_barrier_eV": 1.61, "work_of_separation_J_per_m2": 0.62, "shortest_distance_across_A": 2.5, "interface_dipole_eV": -1.35}, "standard_errors": {"electron_barrier_eV": 0.2, "hole_barrier_eV": 0.2, "interface_dipole_eV": 0.2}, "definitions": {"electron_barrier_eV": "The substrate's conduction edge less the Fermi level.", "hole_barrier_eV": "The Fermi level less the substrate's valence edge.", "work_of_separation_J_per_m2": "The energy to part the interface into two relaxed slabs, with the film still strained.", "shortest_distance_across_A": "The shortest distance between an atom of the substrate and one of the film.", "interface_dipole_eV": "How far joining raises the film's levels against the substrate's, from where a common vacuum level puts them.", "standard_errors": "Rough allowances for tied endings, a field in a slab, charge in r²SCAN's bands or a semimetal's gap on the k-mesh. They aren't statistical, and leave out the method's own error."}, "search": ["the learned potential PET-MAD, with D3's dispersion, relaxed 32 placings, and has a work of separation of 0.72 J/m² for this one", "HfS₂ ends, before relaxing and in one cell of its face, in S, Hf at 1.4 Å, S at 2.9 Å", "SrGa₄ ends, before relaxing and in one cell of its face, in Ga, SrGa₂ at 0.6 Å, Ga at 1.3 Å, Ga at 2.7 Å"], "other_endings": [], "bonding": "shortest distance across 2.50 Å (Ga–S, the film's atom first); contacts within 1.17 times their covalent radii and 0.7 Å of both atoms' shortest: Ga–S 1.8 per nm² at 2.50–2.59 Å, Sr–S 3.5 per nm² at 2.95–3.09 Å", "structure": {"cell_A": [[0.0, 6.287, 0.0], [-18.149, 0.0, 0.0], [0.0, 0.0, 48.0]], "symbols": "S Hf S S Hf S S Hf S S Hf S S Hf S S Hf S S Hf S S Hf S S Hf S S Hf S S Hf S S Hf S S Hf S S Hf S S Hf S S Hf S S Hf S S Hf S S Hf S S Hf S S Hf S S Hf S S Hf S S Hf S S Hf S S Hf S S Hf S S Hf S S Hf S S Hf S S Hf S S Hf S S Hf S S Hf S S Hf S S Hf S S Hf S S Hf S S Hf S S Hf S Ga Sr Ga Ga Ga Ga Sr Ga Ga Ga Ga Sr Ga Ga Ga Ga Sr Ga Ga Ga Ga Sr Ga Ga Ga Ga Sr Ga Ga Ga Ga Sr Ga Ga Ga Ga Sr Ga Ga Ga Ga Sr Ga Ga Ga Ga Sr Ga Ga Ga Ga Sr Ga Ga Ga Ga Sr Ga Ga Ga Ga Sr Ga Ga Ga Ga Sr Ga Ga Ga Ga Sr Ga Ga Ga", "substrate_atoms": 120, "positions_from_the_learned_potential_A": [[-12.71, 1.04, 6.61], [-14.52, 6.27, 8.05], [-14.52, 2.09, 9.48], [-12.7, 1.05, 12.49], [-14.52, -0.0, 13.93], [-14.52, 2.1, 15.36], [-12.7, 1.05, 18.38], [-14.52, -0.0, 19.81], [-14.52, 2.1, 21.25], [-12.72, 1.06, 24.15], [-14.51, 0.01, 25.59], [-14.44, 2.1, 27.15], [-14.52, 4.18, 6.61], [-16.34, 3.13, 8.05], [-16.34, 5.23, 9.48], [-14.52, 4.19, 12.49], [-16.33, 3.14, 13.93], [-16.33, 5.24, 15.36], [-14.52, 4.19, 18.38], [-16.33, 3.14, 19.81], [-16.33, 5.24, 21.25], [-14.55, 4.19, 24.21], [-16.31, 3.16, 25.69], [-16.31, 5.28, 27.12], [-9.08, 1.04, 6.61], [-10.89, 6.27, 8.05], [-10.89, 2.09, 9.48], [-9.07, 1.05, 12.49], [-10.89, -0.0, 13.93], [-10.89, 2.1, 15.36], [-9.07, 1.05, 18.38], [-10.89, -0.0, 19.81], [-10.89, 2.1, 21.25], [-9.06, 1.06, 24.17], [-10.89, 0.05, 25.57], [-10.89, 2.11, 27.05], [-10.89, 4.18, 6.61], [-12.71, 3.13, 8.05], [-12.71, 5.23, 9.48], [-10.89, 4.19, 12.49], [-12.7, 3.14, 13.93], [-12.7, 5.24, 15.36], [-10.89, 4.19, 18.38], [-12.7, 3.14, 19.81], [-12.7, 5.24, 21.25], [-10.89, 4.22, 24.17], [-12.69, 3.15, 25.57], [-12.69, 5.26, 27.06], [-5.45, 1.04, 6.61], [-7.27, 6.27, 8.05], [-7.26, 2.09, 9.48], [-5.44, 1.05, 12.49], [-7.26, -0.0, 13.93], [-7.26, 2.1, 15.36], [-5.44, 1.05, 18.38], [-7.26, -0.0, 19.81], [-7.26, 2.1, 21.25], [-5.46, 1.07, 24.16], [-7.23, 6.27, 25.57], [-7.25, 2.11, 27.1], [-7.26, 4.18, 6.61], [-9.08, 3.13, 8.05], [-9.08, 5.23, 9.48], [-7.26, 4.19, 12.49], [-9.07, 3.14, 13.93], [-9.07, 5.24, 15.36], [-7.26, 4.19, 18.38], [-9.07, 3.14, 19.81], [-9.07, 5.24, 21.25], [-7.27, 4.19, 24.17], [-9.1, 3.15, 25.58], [-9.07, 5.26, 27.05], [-1.82, 1.04, 6.61], [-3.64, 6.27, 8.05], [-3.63, 2.09, 9.48], [-1.81, 1.05, 12.49], [-3.63, 6.29, 13.93], [-3.63, 2.1, 15.36], [-1.81, 1.05, 18.38], [-3.63, 6.29, 19.81], [-3.63, 2.1, 21.25], [-1.79, 1.04, 24.19], [-3.66, 0.03, 25.57], [-3.65, 2.11, 27.05], [-3.63, 4.18, 6.61], [-5.45, 3.13, 8.05], [-5.45, 5.23, 9.48], [-3.63, 4.19, 12.49], [-5.44, 3.14, 13.93], [-5.44, 5.24, 15.36], [-3.63, 4.19, 18.38], [-5.44, 3.14, 19.81], [-5.44, 5.24, 21.25], [-3.61, 4.21, 24.16], [-5.42, 3.18, 25.57], [-5.45, 5.25, 27.05], [-16.34, 1.04, 6.61], [-0.01, 6.27, 8.05], [-0.0, 2.09, 9.48], [-16.33, 1.05, 12.49], [0.0, 0.0, 13.93], [-0.0, 2.1, 15.36], [-16.33, 1.05, 18.38], [0.0, 0.0, 19.81], [-0.0, 2.1, 21.25], [-16.34, 1.09, 24.24], [-18.14, 0.02, 25.63], [-0.06, 2.11, 27.15], [-0.0, 4.18, 6.61], [-1.82, 3.13, 8.05], [-1.82, 5.23, 9.48], [-0.0, 4.19, 12.49], [-1.81, 3.14, 13.93], [-1.81, 5.24, 15.36], [-0.0, 4.19, 18.38], [-1.81, 3.14, 19.81], [-1.81, 5.24, 21.25], [-18.11, 4.2, 24.25], [-1.84, 3.14, 25.59], [-1.83, 5.25, 27.07], [-3.9, 2.21, 41.39], [-8.68, 5.35, 41.01], [-5.64, 3.99, 40.99], [-5.64, 0.42, 40.98], [-7.5, 2.21, 40.61], [-5.1, 5.34, 38.75], [-4.0, 2.2, 38.15], [-7.02, 0.73, 38.33], [-7.02, 3.67, 38.32], [-2.86, 5.34, 37.67], [-6.64, 2.2, 36.15], [-5.55, 5.34, 35.54], [-8.58, 3.8, 35.54], [-8.58, 0.59, 35.54], [-4.47, 2.2, 34.92], [-8.23, 5.34, 33.39], [-7.09, 2.2, 32.87], [-4.05, 0.79, 32.7], [-4.04, 3.61, 32.7], [-5.95, 5.33, 32.37], [-3.5, 2.21, 30.29], [-2.31, 5.36, 29.99], [-5.35, 4.03, 30.14], [-5.35, 0.39, 30.17], [-7.08, 2.2, 29.6], [-9.95, 2.21, 41.39], [-14.73, 5.35, 41.01], [-11.69, 3.99, 40.99], [-11.69, 0.42, 40.98], [-13.55, 2.21, 40.61], [-11.15, 5.34, 38.75], [-10.04, 2.2, 38.15], [-13.07, 0.73, 38.33], [-13.07, 3.67, 38.32], [-8.91, 5.34, 37.67], [-12.69, 2.2, 36.15], [-11.6, 5.34, 35.54], [-14.63, 3.8, 35.54], [-14.63, 0.59, 35.54], [-10.52, 2.2, 34.92], [-14.28, 5.34, 33.39], [-13.15, 2.2, 32.91], [-10.11, 0.75, 32.72], [-10.11, 3.65, 32.72], [-12.04, 5.34, 32.33], [-9.61, 2.2, 30.43], [-8.4, 5.34, 29.96], [-11.43, 4.02, 30.12], [-11.43, 0.39, 30.12], [-13.18, 2.2, 29.67], [-16.0, 2.21, 41.39], [-2.63, 5.35, 41.01], [-17.74, 3.99, 40.99], [-17.74, 0.42, 40.98], [-1.45, 2.21, 40.61], [-17.2, 5.34, 38.75], [-16.09, 2.2, 38.15], [-0.97, 0.73, 38.33], [-0.97, 3.67, 38.32], [-14.96, 5.34, 37.67], [-0.59, 2.2, 36.15], [-17.65, 5.34, 35.54], [-2.53, 3.8, 35.54], [-2.53, 0.59, 35.54], [-16.57, 2.2, 34.92], [-2.22, 5.34, 33.4], [-1.03, 2.2, 32.88], [-16.15, 0.73, 32.78], [-16.15, 3.67, 32.78], [-18.09, 5.33, 32.43], [-15.62, 2.21, 30.55], [-14.44, 5.36, 29.56], [-17.41, 4.05, 30.27], [-17.41, 0.36, 30.29], [-0.86, 2.2, 29.62]], "relaxed_positions_A": [[-12.71, 1.04, 6.61], [-14.52, 6.27, 8.05], [-14.52, 2.09, 9.48], [-12.7, 1.05, 12.49], [-14.52, 0.0, 13.93], [-14.52, 2.1, 15.36], [-12.7, 1.05, 18.38], [-14.52, 0.0, 19.81], [-14.52, 2.1, 21.25], [-12.72, 1.06, 24.17], [-14.51, 0.01, 25.6], [-14.45, 2.1, 27.17], [-14.52, 4.18, 6.61], [-16.34, 3.13, 8.05], [-16.34, 5.23, 9.48], [-14.52, 4.19, 12.49], [-16.33, 3.14, 13.93], [-16.33, 5.24, 15.36], [-14.52, 4.19, 18.38], [-16.33, 3.14, 19.81], [-16.33, 5.24, 21.25], [-14.55, 4.19, 24.21], [-16.33, 3.16, 25.71], [-16.3, 5.28, 27.14], [-9.08, 1.04, 6.61], [-10.89, 6.27, 8.05], [-10.89, 2.09, 9.48], [-9.07, 1.05, 12.49], [-10.89, 0.0, 13.93], [-10.89, 2.1, 15.36], [-9.07, 1.05, 18.38], [-10.89, 0.0, 19.81], [-10.89, 2.1, 21.25], [-9.06, 1.06, 24.19], [-10.9, 0.04, 25.59], [-10.89, 2.11, 27.06], [-10.89, 4.18, 6.61], [-12.71, 3.13, 8.05], [-12.71, 5.23, 9.48], [-10.89, 4.19, 12.49], [-12.7, 3.14, 13.93], [-12.7, 5.24, 15.36], [-10.89, 4.19, 18.38], [-12.7, 3.14, 19.81], [-12.7, 5.24, 21.25], [-10.88, 4.22, 24.17], [-12.69, 3.16, 25.59], [-12.69, 5.26, 27.08], [-5.45, 1.04, 6.61], [-7.27, 6.27, 8.05], [-7.26, 2.09, 9.48], [-5.44, 1.05, 12.49], [-7.26, 0.0, 13.93], [-7.26, 2.1, 15.36], [-5.44, 1.05, 18.38], [-7.26, 0.0, 19.81], [-7.26, 2.1, 21.25], [-5.45, 1.07, 24.17], [-7.23, 6.28, 25.58], [-7.25, 2.11, 27.12], [-7.26, 4.18, 6.61], [-9.08, 3.13, 8.05], [-9.08, 5.23, 9.48], [-7.26, 4.19, 12.49], [-9.07, 3.14, 13.93], [-9.07, 5.24, 15.36], [-7.26, 4.19, 18.38], [-9.07, 3.14, 19.81], [-9.07, 5.24, 21.25], [-7.27, 4.2, 24.18], [-9.1, 3.15, 25.6], [-9.08, 5.26, 27.08], [-1.82, 1.04, 6.61], [-3.64, 6.27, 8.05], [-3.63, 2.09, 9.48], [-1.81, 1.05, 12.49], [-3.63, 6.29, 13.93], [-3.63, 2.1, 15.36], [-1.81, 1.05, 18.38], [-3.63, 6.29, 19.81], [-3.63, 2.1, 21.25], [-1.79, 1.04, 24.2], [-3.65, 0.03, 25.6], [-3.64, 2.11, 27.07], [-3.63, 4.18, 6.61], [-5.45, 3.13, 8.05], [-5.45, 5.23, 9.48], [-3.63, 4.19, 12.49], [-5.44, 3.14, 13.93], [-5.44, 5.24, 15.36], [-3.63, 4.19, 18.38], [-5.44, 3.14, 19.81], [-5.44, 5.24, 21.25], [-3.61, 4.21, 24.16], [-5.42, 3.18, 25.59], [-5.45, 5.25, 27.06], [-16.34, 1.04, 6.61], [-0.01, 6.27, 8.05], [-0.0, 2.09, 9.48], [-16.33, 1.05, 12.49], [0.0, 0.0, 13.93], [0.0, 2.1, 15.36], [-16.33, 1.05, 18.38], [0.0, 0.0, 19.81], [0.0, 2.1, 21.25], [-16.34, 1.09, 24.25], [-18.13, 0.01, 25.65], [-0.06, 2.11, 27.17], [-0.0, 4.18, 6.61], [-1.82, 3.13, 8.05], [-1.82, 5.23, 9.48], [0.0, 4.19, 12.49], [-1.81, 3.14, 13.93], [-1.81, 5.24, 15.36], [0.0, 4.19, 18.38], [-1.81, 3.14, 19.81], [-1.81, 5.24, 21.25], [-18.11, 4.21, 24.25], [-1.83, 3.14, 25.6], [-1.83, 5.25, 27.11], [-3.9, 2.2, 41.44], [-8.68, 5.35, 41.07], [-5.64, 3.99, 41.04], [-5.65, 0.41, 41.03], [-7.5, 2.2, 40.67], [-5.11, 5.34, 38.81], [-4.0, 2.2, 38.21], [-7.02, 0.73, 38.38], [-7.02, 3.66, 38.38], [-2.86, 5.34, 37.72], [-6.64, 2.19, 36.2], [-5.55, 5.34, 35.59], [-8.58, 3.8, 35.6], [-8.58, 0.59, 35.59], [-4.48, 2.19, 34.98], [-8.23, 5.34, 33.43], [-7.11, 2.19, 32.91], [-4.04, 0.78, 32.7], [-4.04, 3.61, 32.7], [-5.95, 5.33, 32.39], [-3.5, 2.2, 30.3], [-2.32, 5.35, 30.02], [-5.34, 4.03, 30.14], [-5.34, 0.38, 30.17], [-7.1, 2.2, 29.61], [-9.95, 2.2, 41.44], [-14.73, 5.35, 41.07], [-11.69, 3.99, 41.04], [-11.7, 0.41, 41.03], [-13.55, 2.2, 40.67], [-11.16, 5.34, 38.81], [-10.05, 2.2, 38.21], [-13.07, 0.73, 38.38], [-13.07, 3.66, 38.38], [-8.91, 5.34, 37.72], [-12.69, 2.19, 36.2], [-11.6, 5.34, 35.59], [-14.63, 3.8, 35.6], [-14.63, 0.59, 35.59], [-10.53, 2.19, 34.98], [-14.28, 5.34, 33.41], [-13.15, 2.2, 32.94], [-10.11, 0.75, 32.73], [-10.11, 3.65, 32.73], [-12.04, 5.34, 32.34], [-9.6, 2.2, 30.44], [-8.41, 5.34, 29.98], [-11.42, 4.01, 30.1], [-11.42, 0.38, 30.1], [-13.2, 2.19, 29.65], [-16.0, 2.2, 41.44], [-2.63, 5.35, 41.07], [-17.74, 3.99, 41.04], [-17.75, 0.41, 41.03], [-1.45, 2.2, 40.67], [-17.21, 5.34, 38.81], [-16.1, 2.2, 38.21], [-0.97, 0.73, 38.38], [-0.97, 3.66, 38.38], [-14.96, 5.34, 37.72], [-0.59, 2.19, 36.2], [-17.65, 5.34, 35.59], [-2.53, 3.8, 35.6], [-2.53, 0.59, 35.59], [-16.58, 2.19, 34.98], [-2.22, 5.34, 33.43], [-1.03, 2.2, 32.93], [-16.14, 0.73, 32.79], [-16.14, 3.66, 32.79], [-18.09, 5.33, 32.45], [-15.61, 2.2, 30.56], [-14.44, 5.35, 29.6], [-17.41, 4.04, 30.26], [-17.4, 0.36, 30.28], [-0.89, 2.2, 29.62]], "largest_force_eV_per_A": 0.021}, "notes_on_the_results": {"warnings": ["The Fermi level has reached r²SCAN's own conduction band, whose carriers hold it back, so the barriers are less sure. The edges are read just behind the relaxed atoms."]}, "run_times": ["structure search with the learned potential PET-MAD and D3 (195 atoms): 239 s on 16 vCPUs (AMD EPYC).", "r²SCAN+rVV10 potentials and edges of a bulk crystal in our DFT code (3 atoms): 5 s on 16 vCPUs (AMD EPYC).", "HSE06 band edges of a bulk crystal in our DFT code (3 atoms): 8 s on 16 vCPUs (AMD EPYC).", "r²SCAN+rVV10 relaxation of a slab in our DFT code, 3 runs (75 to 195 atoms): 80 to 807 s each on 16 vCPUs (AMD EPYC).", "r²SCAN+rVV10 single point of a slab in our DFT code (195 atoms): 401 s on 60 vCPUs (Intel Xeon).", "r²SCAN+rVV10 single point of a slab in our DFT code, 2 runs (75 to 120 atoms): 95 to 143 s each on 16 vCPUs (AMD EPYC, Intel Xeon)."]}